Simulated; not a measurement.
{"property": "nucleation of a metal on a surface: a small cluster, flat against heaped", "metal": "Ag", "atoms": 4, "substrate": "bare cubic TaN(100), distorted", "series": ["Ag clusters on bare cubic TaN(100), distorted, by the number of atoms", "Clusters of 4 atoms on bare cubic TaN(100), distorted, by the metal", "Clusters of 4 Ag atoms, by the substrate"], "slab": "The slab was cut from the bulk crystal, with 3 atomic layers. The lowest is held at the bulk's places. Its cell has 96 atoms. Real cubic TaN has vacancies. This perfect, thin slab distorts, which in r²SCAN+rVV10 lifts one top N in four and lowers the energy by about 0.17 eV for each top Ta. That pattern is this cell's, not a measured one, and another functional or an adsorbate can change it. ", "method": "Plane-wave PAW DFT, with a dipole correction, a 3×3 k-mesh and 0.15 eV of Gaussian smearing, from which the energies are extrapolated to none. PBEsol (cutoff 510 eV) chose the structures. r²SCAN+rVV10 (510 eV) and RPBE (510 eV) relaxed those again wherever they give a value, with no wider search. All are on r²SCAN+rVV10's lattice. In the DFT code each final energy had a search for lower electronic states with collinear spins, which doesn't try every magnetic order. There is no spin–orbit, zero-point or thermal term, and no vibrations were calculated. The free atom is in each method's lowest state, which needn't be the real atom's.", "search": "The learned potentials PET-MAD-S v1.6.0 and PET-OMat-S v1.0.0 (with D3) and a third one relaxed 470 random, grown and altered starts, and any that split or came within 4.3 Å of its periodic image was dropped. PBEsol at 450 eV on a 2×2 k-mesh shifted off Γ began to relax 16 of their low structures, and went on with 8, of which 3 had the full settings. A potential also chose some of the relaxations' steps, but every structure here ends on DFT's own forces (at most 0.06 eV/Å, or 0.08 in the other relaxed methods).", "definitions": "A cluster is heaped if an atom sits on top of others, or stands over 1.2 Å above one and clearly further from the slab, so an upright one counts. Any other is called flat, and can be tilted, puckered or even three-dimensional. Either may be a saddle. One under which a bond of the slab has parted counts apart, as reacted. Reactions, alloying and defects weren't searched for. But for their difference, the energies are of the lower of flat and heaped, and a positive binding is a gain.", "known_errors": "This method missed our own marks against measurements. In r²SCAN+rVV10, dimers' binding on metals had a median error of 47% (0.09 eV; always guessing the measured median gives 34%), too strong in 6 of 14, with the right sign in 10 of 11 changes over 0.1 eV. Lone atoms' binding, nearly all on metals, had a median error of 26% (0.53 eV; always guessing the measured median gives 15%), too strong in 21 of 26, with the right sign in 48 of 62 changes over 0.1 eV. Whether the flat cluster of six is the lower gave the observed wetting in 50 of 59 pairs, and wrongly said 'wets' in 9 and 'does not wet' in 0, while guessing that metals alone are wetted gets 50. No nitride, silica or passivated face was among these. A search of twice the effort from another seed, on 25 random pairs of this sort, ended over 0.1 eV lower for 8 of 129 structures and as much higher for 1 (by at most 1.2 eV, or 11% of that one's binding against free atoms). It found 6 forms that the first hadn't, and missed 3. With a denser mesh (and a metal one layer thicker) or a wider sheet, the binding per atom of 12 clusters of four against free atoms moved by at most 0.09 eV (2%). Heaped less flat moved by at most 0.11 eV (10% of its mean size), but for one case whose new search missed the lowest heap, by 2.0 eV.", "doubts": ["Some of these results are doubtful; see the notes after them."], "energies_eV": {"heaped less flat, for the whole cluster (positive if flat is lower)": {"PBEsol": 0.58, "r²SCAN+rVV10": 0.67, "RPBE": 0.26}, "binding per atom, against lone adatoms": {"PBEsol": 0.43, "r²SCAN+rVV10": 0.4, "RPBE": 0.2}, "binding of the last atom, against a lone adatom": {"PBEsol": 0.77, "r²SCAN+rVV10": 0.76, "RPBE": 0.32}, "energy per atom over the bulk metal": {"PBEsol": 0.73, "r²SCAN+rVV10": 0.76, "RPBE": 0.5}, "binding per atom, against free atoms": {"PBEsol": 2.36, "r²SCAN+rVV10": 2.41, "RPBE": 1.51}, "binding against two clusters, of 2 and 2 atoms": {"PBEsol": 0.92, "r²SCAN+rVV10": 0.88, "RPBE": 0.39}}, "agreement_on_the_sign": {"heaped less flat, for the whole cluster (positive if flat is lower)": "all 3 methods agree", "binding per atom, against lone adatoms": "all 3 methods agree"}, "structures_in_PBEsol": {"surface_cell_ang": [[12.41, 0.0], [0.0, 12.41]], "flat": {"shape": "planar", "raised_atoms": 0, "distances_between_neighbours_ang": [2.7, 2.71, 2.72, 2.72, 2.79], "each_atom's_nearest_in_the_slab_ang": ["N 2.84, N 2.97, Ta 3.01, Ta 3.01", "N 2.96, Ta 2.96, Ta 2.96, N 2.98", "N 2.47", "N 2.47"], "heights_over_the_clean_slab's_highest_atom_but_H_ang": [2.21, 2.25, 2.02, 2.02], "largest_move_of_a_slab_atom_but_H_ang": 0.17, "bader_charge_e": -0.54, "atoms'_Hirshfeld_moments_muB": [0.0, 0.0, 0.0, 0.0], "moment_of_the_cell_muB": 0.0, "work_function_eV": 3.76, "binding_within_the_cluster_lifted_off_and_frozen_eV": 5.23, "binding_of_that_frozen_cluster_to_the_slab_eV": 4.22, "distance_to_its_periodic_image_ang": 7.8, "atoms_from_its_middle_ang": ["Ag -1.39 0.00 0.08", "Ag 1.40 0.00 0.12", "Ag 0.00 2.32 -0.10", "Ag -0.01 -2.32 -0.10"], "nearest_slab_atoms_ang": ["N 0.10 -3.15 -2.43", "N 0.10 3.16 -2.43", "N -3.05 0.00 -2.23", "Ta -1.57 -1.61 -2.45", "Ta -1.57 1.62 -2.45", "N 0.06 0.00 -2.51", "Ta 1.74 -1.45 -2.43", "Ta 1.74 1.46 -2.43", "N 3.32 0.00 -2.16"]}, "heaped": {"shape": "three-dimensional", "raised_atoms": 1, "distances_between_neighbours_ang": [2.62, 2.74, 2.74, 2.77, 2.81, 2.81], "each_atom's_nearest_in_the_slab_ang": ["N 2.25", "Ta 2.85, N 2.89, N 3.03, Ta 3.04", "Ta 2.85, N 2.89, N 3.03, Ta 3.04", "N 4.75"], "heights_over_the_clean_slab's_highest_atom_but_H_ang": [2.09, 2.14, 2.14, 4.28], "largest_move_of_a_slab_atom_but_H_ang": 0.17, "bader_charge_e": -0.51, "atoms'_Hirshfeld_moments_muB": [0.0, 0.0, 0.0, 0.0], "moment_of_the_cell_muB": 0.0, "work_function_eV": 3.76, "binding_within_the_cluster_lifted_off_and_frozen_eV": 4.37, "binding_of_that_frozen_cluster_to_the_slab_eV": 4.51, "distance_to_its_periodic_image_ang": 9.6, "atoms_from_its_middle_ang": ["Ag -1.58 0.00 -0.57", "Ag 0.86 -1.38 -0.52", "Ag 0.86 1.38 -0.52", "Ag -0.15 0.00 1.62"], "nearest_slab_atoms_ang": ["N -2.37 0.00 -2.68", "Ta 2.32 1.48 -2.97", "Ta 2.32 -1.48 -2.97", "N 0.68 0.00 -3.06", "Ta -0.88 -1.65 -3.00", "Ta -0.88 1.65 -3.00", "N 0.72 -3.17 -2.97", "N 0.72 3.17 -2.97"]}}, "lone_adatom": {"binding_against_the_free_atom_eV": {"PBEsol": 1.93, "r²SCAN+rVV10": 2.02, "RPBE": 1.32}, "in_PBEsol": {"each_atom's_nearest_in_the_slab_ang": ["Ta 2.86, Ta 2.87, N 2.88, N 2.93"], "heights_over_the_clean_slab's_highest_atom_but_H_ang": [2.14], "largest_move_of_a_slab_atom_but_H_ang": 0.17, "bader_charge_e": -0.31, "atoms'_Hirshfeld_moments_muB": [0.0], "moment_of_the_cell_muB": 0.0, "work_function_eV": 3.51}}, "free_atom's_unpaired_electrons": {"PBEsol": 1.0, "r²SCAN+rVV10": 1.0, "RPBE": 1.0}, "bulk_metal_cohesive_energy_eV": {"PBEsol": 3.09, "r²SCAN+rVV10": 3.17, "RPBE": 2.02}, "clean_slab_in_PBEsol": {"work_function_eV": 3.39}, "other_runs": "Those of the lone adatom, the clean slab and the other references are in this pair's record of two atoms, and each smaller cluster's in its own.", "notes_on_the_results": {"doubts": ["The clean slab is magnetic in r²SCAN+rVV10, which may be an artefact, and the energies there include whatever of that magnetism the metal quenches."]}, "run_times": ["relaxations with a learned potential, and not DFT, 5 runs (100 atoms): 1 to 28 s each on one shared H100.", "search for a cluster's structures on the learned potential PET-MAD-S v1.6.0 (100 atoms): 330 s on 8 vCPUs (AMD EPYC).", "search for a cluster's structures on the learned potential PET-OMat-S v1.0.0 (100 atoms): 228 s on 8 vCPUs (AMD EPYC).", "PBEsol points of a first look at a cluster, in the DFT code, 8 runs (100 atoms): 109 to 175 s each on 8 vCPUs (AMD EPYC, Intel Xeon).", "PBEsol points of a first look at a cluster (first steps chosen on PET-MAD-S v1.6.0, corrected to them), in the DFT code, 5 runs (100 atoms): 123 to 280 s each on 8 vCPUs (AMD EPYC, Intel Xeon).", "PBEsol points of a first look at a cluster (first steps chosen on PET-OMat-S v1.0.0, corrected to them), in the DFT code, 3 runs (100 atoms): 118 to 181 s each on 8 vCPUs (AMD EPYC, Intel Xeon).", "PBEsol points that relax a cluster (first steps chosen on PET-MAD-S v1.6.0, corrected to them), in the DFT code, 2 runs (100 atoms): 339 to 537 s each on 8 vCPUs (Intel Xeon).", "PBEsol points that relax a cluster, in the DFT code, 2 runs (100 atoms): 343 to 401 s each on 8 vCPUs (Intel Xeon).", "PBEsol points that relax a cluster, with the search for lower states (first steps chosen on PET-MAD-S v1.6.0, corrected to them), in the DFT code (100 atoms): 655 s on 32 vCPUs (AMD EPYC).", "PBEsol points that relax a cluster, with the search for lower states, in the DFT code (100 atoms): 810 s on 32 vCPUs (Intel Xeon).", "PBEsol points that relax a cluster, with the search for lower states (first steps chosen on PET-OMat-S v1.0.0, corrected to them), in the DFT code (100 atoms): 444 s on 32 vCPUs (AMD EPYC).", "r²SCAN+rVV10 points that relax a cluster, with the search for lower states (first steps chosen on PET-MAD-S v1.6.0, corrected to them), in the DFT code (100 atoms): 3,837 s on 32 vCPUs (AMD EPYC).", "RPBE points that relax a cluster, with the search for lower states (first steps chosen on PET-MAD-S v1.6.0, corrected to them), in the DFT code (100 atoms): 5,891 s on 32 vCPUs (Intel Xeon).", "PBEsol single points of a cluster lifted off its slab, with the search for lower states, in the DFT code, 2 runs (4 atoms): 21 to 81 s each on 8 vCPUs (AMD EPYC, Intel Xeon).", "r²SCAN+rVV10 points that relax a cluster, with the search for lower states, in the DFT code (100 atoms): 3,538 s on 32 vCPUs (AMD EPYC).", "RPBE points that relax a cluster, with the search for lower states, in the DFT code (100 atoms): 1,571 s on 32 vCPUs (AMD EPYC)."]}